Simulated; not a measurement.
{"material": "P2₁/c La₂SiO₅(100) on P3₂21 SiO₂(01-11)", "family": "junctions of semiconductors and insulators", "design": {"substrate": "SiO2", "film": "La2SiO5", "fit": 1}, "method": "One abrupt interface between two stoichiometric slabs in vacuum, at 0 K, with the film strained to the substrate. Indices are on the axes of each space group's standard setting. Each crystal was relaxed beforehand in r²SCAN+rVV10 in VASP. The learned potential PET-MAD ranked its faces and endings, and with D3 chose the arrangement, and but for magnetic metals and some other magnets set the film's thinning and inner displacements and each slab's far face, which DFT holds as they are. r²SCAN+rVV10 in our DFT code (PAW, 480 eV, dipole correction) relaxed up to 6 Å on each side of the interface, and the same atoms of each slab alone, for up to three pairs of endings. The values are those of the pair with the highest work of separation less the cost of its two cuts, which is the potential's less what the bare slabs gain in DFT. That pair's bare substrate is then looked up in a table, made once beforehand, of the slabs that this library's calculations relaxed for the same cut of that face. The lowest in the same cell and on the same k-mesh is taken, unless one on another mesh, or in a smaller cell that tiles this one, is clearly lower. Any with more paired anions is passed over. The table's slab is run as it stands, in this cell and on this k-mesh, and here it's 0.73 J/m² lower than the search's own. So the work of separation, the substrate's bare levels and the dipole are that slab's. The bare film is the search's own, and may not be its lowest. The field that carries the joined cell's band edges to the interface is still fitted with the search's own slab. Band edges are those of the unstrained bulk crystals in HSE06, plus any spin–orbit shift, lined up by the atoms' potentials in each slab's middle, and followed to the interface along any field there. The spin–orbit shifts of La₂SiO₅ are from r²SCAN in VASP.", "check_against_measurements": {"summary": "The valence offsets were compared with published measurements on 103 pairs, whatever face was measured, and the conduction offsets on 40, many of them derived from measured gaps. They were 0.91 and 0.93 eV off (root mean square). Half of the valence offsets were within 0.38 eV, but 19 missed by over 1 eV, and the worst by 3.9 eV. Sorted afterwards, those with a face that is said to be made neutral by a partly filled plane, or with a warning of a field, did no better than predicting no change, and those with a gap of over 6 eV were about 1.2 eV off. The work and the dipole are unchecked. About a fifth of the library was added after this comparison: most of its magnets, ordered alloys and semimetals, every crystal of over 24 atoms, and those with Pr, Nd or a noble gas.", "properties": {"valence offset": {"bar": "missed, with a mean error in a change of 0.92 eV, against a bar of 0.35 and 1.76 for predicting no change", "least_change_taken_as_resolved": "0.95 eV"}, "conduction offset": {"bar": "missed, with a mean error in a change of 0.70 eV, against a bar of 0.35 and 1.42 for predicting no change", "least_change_taken_as_resolved": "0.95 eV"}}}, "warnings": ["Only those faces of La₂SiO₅ that have small cells were tried, so it may have one of lower energy.", "Nothing tests how far the two crystals would react in time, or whether this interface could be grown. Other faces, endings or oxygen contents can give very different values."], "caution": "Some of these results are doubtful; see the notes after them.", "substrate": {"formula": "SiO2", "space_group": "P3_221", "lattice_lengths_A": [4.874, 4.874, 5.383], "face": "(01-11)", "cells_in_the_ending": 1, "outer_planes_before_relaxing": "O, SiO at 0.9 Å, SiO₂ at 1.3 Å, SiO at 1.7 Å", "on_the_relaxed_bare_face": "each element's outermost atom lies at a depth of 0.0 Å for O and 0.9 Å for Si", "hse06_gap_eV": 7.86, "r2scan_rvv10_gap_without_spin_orbit_coupling_eV": 6.59, "spin_orbit_coupling_included": false, "bare_ionisation_energy_eV": 9.22, "bare_electron_affinity_eV": 1.36}, "film": {"formula": "La2SiO5", "space_group": "P2_1/c", "lattice_lengths_A": [9.279, 7.502, 7.012], "face": "(100)", "cells_in_the_ending": 1, "outer_planes_before_relaxing": "La₂O₂, O₂ at 0.4 Å, Si₂O₂ at 1.0 Å, O₄ at 2.6 Å", "on_the_relaxed_bare_face": "each element's outermost atom lies at a depth of 0.0 Å for O, 0.1 Å for La and 0.7 Å for Si", "note": "The lattice lengths are the unstrained crystal's, and the bare levels the strained film's.", "hse06_gap_eV": 6.24, "r2scan_rvv10_gap_without_spin_orbit_coupling_eV": 5.07, "spin_orbit_coupling_included": true, "bare_ionisation_energy_eV": 6.13, "bare_electron_affinity_eV": -0.11}, "fit": "2 cells of La₂SiO₅(100) on 3 of SiO₂(01-11), with [01-1] along [10-1-1], in 100.0 Å² and 354 atoms; the film is strained by −2.4% and −2.5% in the plane and +2.9% along its normal", "values": {"valence_offset_eV": 2.15, "conduction_offset_eV": 0.52, "work_of_separation_J_per_m2": 1.07, "shortest_distance_across_A": 1.62, "interface_dipole_eV": -0.95, "alignment": "staggered (type II), with the lower conduction edge in SiO₂ and the higher valence edge in La₂SiO₅"}, "standard_errors": {}, "definitions": {"valence_offset_eV": "The film's valence edge less the substrate's.", "conduction_offset_eV": "The film's conduction edge less the substrate's.", "work_of_separation_J_per_m2": "The energy to part the interface into two relaxed slabs, with the film still strained.", "shortest_distance_across_A": "The shortest distance between an atom of the substrate and one of the film.", "interface_dipole_eV": "How far joining raises the film's levels against the substrate's, from where a common vacuum level puts them."}, "search": ["the learned potential PET-MAD, with D3's dispersion, relaxed 32 placings, and has a work of separation of 1.82 J/m² for this one, against its own bare slabs", "SiO₂ ends, before relaxing and in one cell of its face, in O, SiO at 0.9 Å, SiO₂ at 1.3 Å, SiO at 1.7 Å", "La₂SiO₅ ends, before relaxing and in one cell of its face, in La₂O₂, O₂ at 0.4 Å, Si₂O₂ at 1.0 Å, O₄ at 2.6 Å"], "other_endings": [], "bonding": "shortest distance across 1.62 Å (O–Si, the film's atom first); contacts within 1.17 times their covalent radii and 0.7 Å of both atoms' shortest: O–Si 2.0 per nm² at 1.62–1.63 Å, La–O 6.0 per nm² at 2.33–2.92 Å, La–Si 1.0 per nm² at 3.30 Å", "structure": {"cell_A": [[7.311, 6.84, 0.0], [-7.311, 6.84, 0.0], [0.0, 0.0, 60.48]], "symbols": "O Si O O Si O O Si O O Si O O Si O O Si O O Si O O Si O O Si O O Si O O Si O O Si O O Si O O Si O O Si O O Si O O Si O O Si O O Si O O Si O O Si O O Si O O Si O O Si O O Si O O Si O O Si O O Si O O Si O O Si O O Si O O Si O O Si O O Si O O Si O O Si O O Si O O Si O O Si O O Si O O Si O O Si O O Si O O Si O O Si O O Si O O Si O O Si O O Si O O Si O O Si O O Si O O Si O O Si O O O La La O O Si Si O O O O O O La La La La O O O O O O Si Si O O La La O O O O La La O O Si Si O O O O O O La La La La O O O O O O Si Si O O La La O O O O La La O O Si Si O O O O O O La La La La O O O O O O Si Si O O La La O O O O La La O O Si Si O O O O O O La La La La O O O O O O Si Si O O La La O O O O La La O O Si Si O O O O O O La La La La O O O O O O Si Si O O La La O O O O La La O O Si Si O O O O O O La La La La O O O O O O Si Si O O La La O O", "substrate_atoms": 162, "positions_from_the_learned_potential_A": [[1.11, 12.32, 7.45], [1.37, 7.4, 9.41], [-0.63, 10.31, 8.24], [2.32, 8.46, 8.71], [0.29, 11.66, 8.56], [-0.13, 7.83, 9.26], [-3.23, 5.86, 9.35], [-1.13, 9.11, 9.13], [1.14, 11.15, 9.92], [-1.34, 9.55, 10.69], [1.16, 11.54, 11.45], [1.71, 7.68, 11.36], [-5.16, 5.97, 11.73], [2.61, 9.08, 11.88], [-0.26, 11.98, 12.08], [1.58, 10.23, 12.31], [-3.71, 6.33, 12.3], [-1.33, 8.76, 13.14], [-3.77, 6.65, 13.88], [-1.31, 9.02, 14.73], [1.67, 11.96, 14.88], [-0.35, 10.28, 15.05], [-4.7, 6.4, 15.17], [2.09, 9.36, 15.28], [-0.76, 7.69, 15.46], [1.13, 10.62, 15.6], [-3.77, 6.16, 16.46], [1.11, 10.88, 17.2], [-3.74, 6.42, 18.06], [-0.76, 9.35, 18.2], [2.09, 7.68, 18.38], [0.17, 10.64, 18.49], [-5.22, 6.76, 18.61], [-3.2, 5.08, 18.78], [-1.31, 8.02, 18.93], [1.11, 10.39, 19.78], [-1.33, 8.28, 20.52], [1.12, 10.68, 21.37], [-3.29, 6.76, 21.56], [-5.23, 5.09, 21.71], [2.68, 8.12, 21.88], [-0.33, 11.03, 21.97], [1.68, 9.37, 22.11], [-3.75, 5.39, 22.26], [-1.29, 7.66, 22.97], [-3.77, 5.52, 23.89], [-1.27, 7.96, 24.53], [1.49, 11.03, 24.93], [-0.24, 9.16, 24.78], [-4.68, 5.33, 25.2], [2.21, 8.6, 25.71], [-5.49, 6.76, 25.43], [0.96, 9.7, 25.68], [-4.02, 5.05, 26.61], [3.54, 5.48, 7.45], [-3.5, 7.4, 9.41], [1.81, 3.47, 8.24], [-2.55, 8.46, 8.71], [2.73, 4.82, 8.56], [-5.01, 7.83, 9.26], [-0.79, 12.7, 9.35], [1.31, 2.27, 9.13], [3.58, 4.31, 9.92], [1.1, 2.71, 10.69], [3.59, 4.7, 11.45], [-3.16, 7.68, 11.36], [4.59, 5.97, 11.73], [-2.26, 9.08, 11.88], [2.18, 5.14, 12.08], [-3.29, 10.23, 12.31], [6.03, 6.33, 12.3], [1.11, 1.92, 13.14], [5.98, 6.65, 13.88], [1.13, 2.18, 14.73], [4.11, 5.11, 14.88], [2.09, 3.44, 15.05], [5.05, 6.4, 15.17], [-2.78, 9.36, 15.28], [-5.64, 7.69, 15.46], [3.57, 3.78, 15.6], [5.98, 6.16, 16.46], [3.54, 4.04, 17.2], [6.01, 6.42, 18.06], [1.67, 2.51, 18.2], [-2.78, 7.68, 18.38], [2.61, 3.8, 18.49], [4.53, 6.76, 18.61], [-0.76, 11.92, 18.78], [1.13, 1.18, 18.93], [3.54, 3.55, 19.78], [1.11, 1.44, 20.52], [3.57, 3.86, 21.36], [6.58, 6.82, 21.77], [4.57, 5.13, 21.6], [-2.3, 8.02, 21.76], [2.05, 4.18, 21.79], [-3.18, 9.34, 22.08], [-1.31, 12.27, 22.3], [-6.05, 7.93, 23.11], [5.82, 5.56, 23.95], [1.27, 1.24, 24.71], [3.57, 4.3, 23.87], [2.18, 2.51, 25.18], [4.5, 5.28, 24.83], [-2.76, 8.51, 24.9], [3.9, 6.64, 25.45], [-3.64, 9.85, 24.87], [-2.84, 10.88, 25.97], [-1.33, 5.48, 7.45], [6.24, 7.4, 9.41], [-3.07, 3.47, 8.24], [-0.11, 1.62, 8.71], [-2.14, 4.82, 8.56], [4.74, 7.83, 9.26], [1.65, 5.86, 9.35], [3.75, 9.11, 9.13], [-1.29, 4.31, 9.92], [3.54, 9.55, 10.69], [-1.28, 4.7, 11.45], [-0.72, 0.84, 11.36], [-0.29, 5.97, 11.73], [0.17, 2.24, 11.88], [-2.69, 5.14, 12.08], [-0.86, 3.39, 12.31], [1.16, 6.33, 12.3], [3.54, 8.76, 13.14], [1.11, 6.65, 13.88], [3.57, 9.02, 14.73], [-0.76, 5.11, 14.88], [-2.78, 3.44, 15.05], [0.17, 6.4, 15.17], [-0.35, 2.52, 15.28], [4.11, 7.69, 15.46], [-1.31, 3.78, 15.6], [1.11, 6.16, 16.46], [-1.33, 4.04, 17.2], [1.13, 6.42, 18.06], [4.11, 9.35, 18.2], [-0.35, 0.84, 18.38], [-2.26, 3.8, 18.49], [-0.35, 6.76, 18.61], [1.67, 5.08, 18.78], [3.57, 8.02, 18.93], [-1.33, 3.55, 19.78], [3.54, 8.28, 20.52], [-1.27, 3.87, 21.35], [1.81, 6.79, 21.67], [-0.34, 5.17, 21.58], [0.24, 1.27, 21.86], [-2.75, 4.17, 21.92], [-0.67, 2.58, 22.13], [1.12, 5.44, 22.21], [3.53, 8.11, 23.31], [0.97, 5.62, 23.79], [3.59, 8.16, 24.93], [-0.77, 4.09, 25.04], [4.7, 9.16, 25.63], [0.18, 5.41, 25.19], [-0.2, 1.49, 25.29], [-0.87, 6.67, 25.38], [-1.03, 2.74, 25.85], [1.23, 5.31, 26.36], [2.64, 6.35, 52.98], [3.02, 2.92, 52.96], [0.3, 6.48, 52.95], [-1.95, 3.05, 52.94], [0.53, 4.2, 53.01], [-2.18, 7.61, 53.03], [4.08, 6.57, 52.34], [1.57, 3.14, 52.33], [0.55, 8.68, 52.23], [-2.22, 5.25, 52.24], [3.82, 6.86, 50.71], [1.83, 3.42, 50.69], [0.14, 6.41, 50.65], [-1.8, 2.98, 50.65], [0.1, 8.71, 49.77], [-1.75, 5.29, 49.8], [1.96, 5.55, 49.44], [3.7, 8.97, 49.42], [1.9, 7.77, 48.54], [3.77, 4.36, 48.56], [-1.64, 7.46, 48.46], [-0.03, 4.07, 48.48], [1.52, 5.44, 46.97], [4.21, 8.92, 46.95], [-2.05, 7.66, 46.89], [0.38, 4.27, 46.91], [1.22, 3.0, 46.32], [4.32, 6.48, 46.28], [2.05, 7.59, 46.08], [3.57, 4.19, 46.09], [-0.79, 7.83, 45.9], [-0.85, 4.55, 45.92], [2.77, 9.29, 44.25], [2.83, 5.73, 44.23], [-0.08, 2.7, 44.07], [-1.59, 6.1, 44.06], [0.77, 7.28, 43.83], [-2.34, 3.8, 43.87], [4.03, 9.46, 43.26], [1.6, 6.02, 43.24], [0.46, 4.84, 43.19], [-2.23, 8.21, 43.21], [-3.66, 9.68, 41.68], [2.0, 6.2, 41.66], [0.07, 9.36, 41.6], [-1.75, 5.93, 41.58], [0.09, 4.74, 40.71], [-1.77, 8.16, 40.74], [1.89, 8.44, 40.4], [3.75, 5.01, 40.37], [1.91, 3.82, 39.5], [3.73, 7.24, 39.52], [-1.67, 3.5, 39.42], [-0.02, 6.98, 39.44], [1.52, 8.33, 37.92], [4.21, 4.96, 37.89], [-2.05, 3.71, 37.84], [0.38, 7.16, 37.86], [1.22, 5.89, 37.27], [4.32, 9.37, 37.23], [2.05, 3.63, 37.03], [3.57, 7.07, 37.04], [-0.79, 3.88, 36.85], [-0.85, 7.44, 36.87], [2.77, 5.34, 35.2], [2.83, 8.62, 35.18], [-0.08, 5.59, 35.02], [-1.59, 8.99, 35.01], [0.77, 3.33, 34.78], [-2.34, 6.69, 34.82], [4.03, 5.51, 34.21], [1.6, 8.91, 34.19], [0.46, 7.73, 34.14], [-2.23, 4.25, 34.16], [3.64, 5.7, 32.64], [2.0, 9.12, 32.62], [0.12, 5.43, 32.58], [-1.68, 8.88, 32.55], [0.14, 7.7, 31.52], [-1.7, 4.25, 31.62], [1.86, 4.45, 31.38], [3.75, 7.91, 31.26], [1.99, 6.55, 30.58], [-3.59, 10.04, 30.52], [-1.76, 6.58, 30.76], [-0.19, 2.77, 30.1], [1.4, 4.36, 28.92], [4.41, 7.84, 28.72], [-1.77, 6.6, 29.08], [0.46, 3.07, 28.63], [1.9, 8.78, 29.03], [4.32, 5.3, 28.48], [1.95, 6.58, 28.14], [-3.55, 9.94, 28.27], [-0.33, 7.18, 28.7], [-0.75, 2.99, 27.45], [-4.67, 6.35, 52.98], [3.02, 9.76, 52.96], [0.3, 13.32, 52.95], [-1.95, 9.89, 52.94], [0.53, 11.04, 53.01], [5.13, 7.61, 53.03], [-3.23, 6.57, 52.34], [1.57, 9.98, 52.33], [0.55, 1.84, 52.23], [5.09, 5.25, 52.24], [-3.49, 6.86, 50.71], [1.83, 10.26, 50.69], [0.14, 13.25, 50.65], [-1.8, 9.82, 50.65], [0.1, 1.87, 49.77], [5.56, 5.29, 49.8], [-5.35, 5.55, 49.44], [-3.61, 8.97, 49.42], [-5.42, 7.77, 48.54], [-3.54, 4.36, 48.56], [5.67, 7.46, 48.46], [-0.03, 10.91, 48.48], [-5.79, 5.44, 46.97], [-3.1, 8.92, 46.95], [5.26, 7.66, 46.89], [0.38, 11.11, 46.91], [1.22, 9.84, 46.32], [-2.99, 6.48, 46.28], [-5.26, 7.59, 46.08], [-3.74, 4.19, 46.09], [-0.79, 0.99, 45.9], [-0.85, 11.39, 45.92], [-4.54, 9.29, 44.25], [-4.48, 5.73, 44.23], [-0.08, 9.54, 44.07], [5.72, 6.1, 44.06], [-6.55, 7.28, 43.83], [-2.34, 10.64, 43.87], [-3.28, 9.46, 43.26], [-5.71, 6.02, 43.24], [0.46, 11.69, 43.19], [5.08, 8.21, 43.21], [3.65, 9.68, 41.68], [-5.31, 6.2, 41.66], [0.07, 2.52, 41.6], [5.57, 5.93, 41.58], [0.09, 11.58, 40.71], [5.54, 8.16, 40.74], [-5.42, 8.44, 40.4], [-3.56, 5.01, 40.37], [1.91, 10.66, 39.5], [-3.58, 7.24, 39.52], [-1.67, 10.34, 39.42], [-0.02, 0.14, 39.44], [1.52, 1.49, 37.92], [-3.1, 4.96, 37.89], [-2.05, 10.55, 37.84], [-6.93, 7.16, 37.86], [-6.09, 5.89, 37.27], [-2.99, 9.37, 37.23], [2.05, 10.47, 37.03], [-3.74, 7.07, 37.04], [-0.79, 10.72, 36.85], [6.46, 7.44, 36.87], [-4.54, 5.34, 35.2], [-4.48, 8.62, 35.18], [-0.08, 12.43, 35.02], [-1.59, 2.15, 35.01], [0.77, 10.17, 34.78], [4.97, 6.69, 34.82], [-3.28, 5.51, 34.21], [1.6, 2.07, 34.19], [0.46, 0.89, 34.14], [-2.23, 11.1, 34.16], [-3.72, 5.7, 32.66], [1.98, 2.27, 32.63], [0.07, 12.23, 32.6], [-1.74, 2.0, 32.56], [0.03, 0.79, 31.66], [-1.77, 11.08, 31.68], [1.9, 11.34, 31.41], [-3.57, 7.87, 31.45], [-5.42, 6.72, 30.53], [-3.52, 3.34, 30.61], [5.6, 6.43, 30.5], [-0.3, 9.97, 29.98], [1.72, 11.25, 28.98], [-3.05, 7.59, 28.76], [5.36, 6.51, 28.85], [0.8, 9.92, 28.78], [1.59, 2.02, 28.12], [-2.02, 5.04, 28.82], [-5.52, 6.56, 28.12], [-3.35, 3.31, 28.24], [6.78, 6.53, 28.14], [0.39, 9.92, 27.18]], "relaxed_positions_A": [[1.11, 12.32, 7.45], [1.37, 7.4, 9.41], [-0.63, 10.31, 8.24], [2.32, 8.46, 8.71], [0.29, 11.66, 8.56], [-0.13, 7.83, 9.26], [-3.23, 5.86, 9.35], [-1.13, 9.11, 9.13], [1.14, 11.15, 9.92], [-1.34, 9.55, 10.69], [1.16, 11.54, 11.45], [1.71, 7.68, 11.36], [-5.16, 5.97, 11.73], [2.61, 9.08, 11.88], [-0.26, 11.98, 12.08], [1.58, 10.23, 12.31], [-3.71, 6.33, 12.3], [-1.33, 8.76, 13.14], [-3.77, 6.65, 13.88], [-1.31, 9.02, 14.73], [1.67, 11.96, 14.88], [-0.35, 10.28, 15.05], [-4.7, 6.4, 15.17], [2.09, 9.36, 15.28], [-0.76, 7.69, 15.46], [1.13, 10.62, 15.6], [-3.77, 6.16, 16.46], [1.11, 10.88, 17.2], [-3.74, 6.42, 18.06], [-0.76, 9.35, 18.2], [2.09, 7.68, 18.38], [0.17, 10.64, 18.49], [-5.22, 6.76, 18.61], [-3.2, 5.08, 18.78], [-1.31, 8.02, 18.93], [1.11, 10.39, 19.78], [-1.33, 8.28, 20.52], [1.12, 10.68, 21.37], [-3.29, 6.76, 21.55], [-5.22, 5.09, 21.69], [2.68, 8.12, 21.89], [-0.34, 11.03, 21.96], [1.67, 9.36, 22.1], [-3.75, 5.4, 22.27], [-1.3, 7.65, 22.97], [-3.78, 5.53, 23.88], [-1.28, 7.95, 24.55], [1.47, 11.03, 24.88], [-0.26, 9.16, 24.78], [-4.7, 5.32, 25.2], [2.19, 8.61, 25.68], [-5.5, 6.75, 25.42], [0.95, 9.72, 25.67], [-4.04, 5.01, 26.59], [3.54, 5.48, 7.45], [-3.5, 7.4, 9.41], [1.81, 3.47, 8.24], [-2.55, 8.46, 8.71], [2.73, 4.82, 8.56], [-5.01, 7.83, 9.26], [-0.79, 12.7, 9.35], [1.31, 2.27, 9.13], [3.58, 4.31, 9.92], [1.1, 2.71, 10.69], [3.59, 4.7, 11.45], [-3.16, 7.68, 11.36], [4.59, 5.97, 11.73], [-2.26, 9.08, 11.88], [2.18, 5.14, 12.08], [-3.29, 10.23, 12.31], [6.03, 6.33, 12.3], [1.11, 1.92, 13.14], [5.98, 6.65, 13.88], [1.13, 2.18, 14.73], [4.11, 5.11, 14.88], [2.09, 3.44, 15.05], [5.05, 6.4, 15.17], [-2.78, 9.36, 15.28], [-5.64, 7.69, 15.46], [3.57, 3.78, 15.6], [5.98, 6.16, 16.46], [3.54, 4.04, 17.2], [6.01, 6.42, 18.06], [1.67, 2.51, 18.2], [-2.78, 7.68, 18.38], [2.61, 3.8, 18.49], [4.53, 6.76, 18.61], [-0.76, 11.92, 18.78], [1.13, 1.18, 18.93], [3.54, 3.55, 19.78], [1.11, 1.44, 20.52], [3.57, 3.87, 21.37], [6.59, 6.82, 21.75], [4.58, 5.13, 21.59], [-2.3, 8.01, 21.77], [2.05, 4.18, 21.79], [-3.18, 9.34, 22.07], [-1.32, 12.27, 22.31], [-6.04, 7.93, 23.11], [5.81, 5.56, 23.94], [1.25, 1.24, 24.72], [3.57, 4.3, 23.87], [2.17, 2.51, 25.18], [4.5, 5.28, 24.84], [-2.78, 8.5, 24.89], [3.9, 6.64, 25.43], [-3.65, 9.85, 24.88], [-2.84, 10.87, 25.96], [-1.33, 5.48, 7.45], [6.24, 7.4, 9.41], [-3.07, 3.47, 8.24], [-0.11, 1.62, 8.71], [-2.14, 4.82, 8.56], [4.74, 7.83, 9.26], [1.65, 5.86, 9.35], [3.75, 9.11, 9.13], [-1.29, 4.31, 9.92], [3.54, 9.55, 10.69], [-1.28, 4.7, 11.45], [-0.72, 0.84, 11.36], [-0.29, 5.97, 11.73], [0.17, 2.24, 11.88], [-2.69, 5.14, 12.08], [-0.86, 3.39, 12.31], [1.16, 6.33, 12.3], [3.54, 8.76, 13.14], [1.11, 6.65, 13.88], [3.57, 9.02, 14.73], [-0.76, 5.11, 14.88], [-2.78, 3.44, 15.05], [0.17, 6.4, 15.17], [-0.35, 2.52, 15.28], [4.11, 7.69, 15.46], [-1.31, 3.78, 15.6], [1.11, 6.16, 16.46], [-1.33, 4.04, 17.2], [1.13, 6.42, 18.06], [4.11, 9.35, 18.2], [-0.35, 0.84, 18.38], [-2.26, 3.8, 18.49], [-0.35, 6.76, 18.61], [1.67, 5.08, 18.78], [3.57, 8.02, 18.93], [-1.33, 3.55, 19.78], [3.54, 8.28, 20.52], [-1.27, 3.88, 21.36], [1.81, 6.79, 21.66], [-0.34, 5.18, 21.56], [0.24, 1.27, 21.87], [-2.75, 4.18, 21.91], [-0.67, 2.58, 22.13], [1.12, 5.44, 22.21], [3.54, 8.11, 23.3], [0.96, 5.64, 23.79], [3.58, 8.17, 24.93], [-0.76, 4.08, 25.01], [4.69, 9.17, 25.61], [0.18, 5.41, 25.2], [-0.23, 1.49, 25.26], [-0.89, 6.65, 25.38], [-1.04, 2.75, 25.85], [1.25, 5.31, 26.33], [2.64, 6.36, 53.01], [3.02, 2.93, 53.0], [0.3, 6.49, 52.99], [-1.95, 3.06, 52.98], [0.53, 4.21, 53.04], [-2.17, 7.62, 53.07], [4.09, 6.57, 52.38], [1.58, 3.15, 52.36], [0.56, 8.69, 52.27], [-2.22, 5.26, 52.27], [3.83, 6.87, 50.74], [1.84, 3.43, 50.73], [0.15, 6.42, 50.69], [-1.79, 2.99, 50.69], [0.1, 8.71, 49.81], [-1.75, 5.3, 49.83], [1.97, 5.55, 49.47], [3.71, 8.97, 49.45], [1.9, 7.78, 48.57], [3.77, 4.37, 48.59], [-1.64, 7.46, 48.49], [-0.03, 4.08, 48.52], [1.53, 5.45, 47.0], [4.21, 8.92, 46.98], [-2.04, 7.67, 46.92], [0.38, 4.27, 46.95], [1.22, 3.01, 46.36], [4.32, 6.49, 46.32], [2.06, 7.59, 46.12], [3.58, 4.19, 46.13], [-0.79, 7.84, 45.94], [-0.84, 4.56, 45.96], [2.78, 9.3, 44.29], [2.84, 5.74, 44.26], [-0.07, 2.7, 44.11], [-1.58, 6.1, 44.1], [0.77, 7.29, 43.87], [-2.34, 3.81, 43.9], [4.03, 9.47, 43.3], [1.61, 6.02, 43.28], [0.46, 4.85, 43.22], [-2.23, 8.21, 43.24], [-3.66, 9.68, 41.71], [2.0, 6.2, 41.69], [0.08, 9.36, 41.64], [-1.74, 5.94, 41.62], [0.09, 4.74, 40.74], [-1.77, 8.17, 40.77], [1.9, 8.44, 40.43], [3.76, 5.02, 40.4], [1.91, 3.82, 39.53], [3.73, 7.25, 39.55], [-1.66, 3.51, 39.46], [-0.02, 6.98, 39.48], [1.53, 8.34, 37.95], [4.21, 4.97, 37.93], [-2.04, 3.72, 37.87], [0.38, 7.16, 37.9], [1.22, 5.9, 37.31], [4.32, 9.38, 37.27], [2.06, 3.64, 37.06], [3.58, 7.08, 37.08], [-0.79, 3.89, 36.89], [-0.84, 7.45, 36.9], [2.78, 5.35, 35.24], [2.84, 8.63, 35.21], [-0.07, 5.59, 35.06], [-1.58, 8.99, 35.05], [0.77, 3.34, 34.82], [-2.34, 6.7, 34.85], [4.03, 5.52, 34.25], [1.61, 8.91, 34.23], [0.46, 7.74, 34.17], [-2.23, 4.26, 34.19], [3.64, 5.71, 32.67], [2.0, 9.13, 32.64], [0.12, 5.44, 32.57], [-1.69, 8.88, 32.55], [0.13, 7.68, 31.59], [-1.72, 4.26, 31.67], [1.87, 4.46, 31.41], [3.76, 7.91, 31.28], [1.98, 6.57, 30.59], [-3.58, 10.05, 30.53], [-1.75, 6.59, 30.74], [-0.2, 2.77, 30.1], [1.41, 4.36, 28.93], [4.41, 7.84, 28.71], [-1.76, 6.61, 29.07], [0.45, 3.07, 28.63], [1.91, 8.79, 28.96], [4.33, 5.3, 28.47], [1.95, 6.57, 28.17], [-3.56, 9.95, 28.3], [-0.33, 7.2, 28.65], [-0.76, 3.0, 27.44], [-4.67, 6.36, 53.01], [3.02, 9.77, 53.0], [0.3, 13.33, 52.99], [-1.95, 9.9, 52.98], [0.53, 11.05, 53.04], [5.14, 7.62, 53.07], [-3.22, 6.57, 52.38], [1.58, 9.99, 52.36], [0.56, 1.85, 52.27], [5.09, 5.26, 52.27], [-3.48, 6.87, 50.74], [1.84, 10.27, 50.73], [0.15, 13.26, 50.69], [-1.79, 9.83, 50.69], [0.1, 1.87, 49.81], [5.56, 5.3, 49.83], [-5.34, 5.55, 49.47], [-3.6, 8.97, 49.45], [-5.41, 7.78, 48.57], [-3.54, 4.37, 48.59], [5.68, 7.46, 48.49], [-0.03, 10.92, 48.52], [-5.78, 5.45, 47.0], [-3.1, 8.92, 46.98], [5.27, 7.67, 46.92], [0.38, 11.11, 46.95], [1.22, 9.85, 46.36], [-2.99, 6.49, 46.32], [-5.25, 7.59, 46.12], [-3.73, 4.19, 46.13], [-0.79, 1.0, 45.94], [-0.84, 11.4, 45.96], [-4.53, 9.3, 44.29], [-4.47, 5.74, 44.26], [-0.07, 9.54, 44.11], [5.73, 6.1, 44.1], [-6.54, 7.29, 43.87], [-2.34, 10.65, 43.9], [-3.28, 9.47, 43.3], [-5.7, 6.02, 43.28], [0.46, 11.69, 43.22], [5.09, 8.21, 43.24], [3.65, 9.68, 41.71], [-5.31, 6.2, 41.69], [0.08, 2.52, 41.64], [5.57, 5.94, 41.62], [0.09, 11.58, 40.74], [5.54, 8.17, 40.77], [-5.41, 8.44, 40.43], [-3.55, 5.02, 40.4], [1.91, 10.67, 39.53], [-3.58, 7.25, 39.55], [-1.66, 10.35, 39.46], [-0.02, 0.14, 39.48], [1.53, 1.5, 37.95], [-3.1, 4.97, 37.93], [-2.04, 10.56, 37.87], [-6.93, 7.16, 37.9], [-6.09, 5.9, 37.31], [-2.99, 9.38, 37.27], [2.06, 10.48, 37.06], [-3.73, 7.08, 37.08], [-0.79, 10.73, 36.89], [6.47, 7.45, 36.9], [-4.53, 5.35, 35.24], [-4.47, 8.63, 35.21], [-0.07, 12.43, 35.06], [-1.58, 2.15, 35.05], [0.77, 10.18, 34.82], [4.98, 6.7, 34.85], [-3.28, 5.52, 34.25], [1.61, 2.07, 34.23], [0.46, 0.9, 34.17], [-2.23, 11.1, 34.19], [-3.71, 5.7, 32.68], [1.99, 2.28, 32.65], [0.08, 12.24, 32.6], [-1.75, 2.01, 32.56], [0.04, 0.8, 31.7], [-1.77, 11.09, 31.72], [1.9, 11.33, 31.43], [-3.56, 7.87, 31.48], [-5.42, 6.72, 30.53], [-3.51, 3.34, 30.61], [5.61, 6.43, 30.5], [-0.29, 9.97, 29.98], [1.73, 11.25, 28.99], [-3.06, 7.59, 28.74], [5.37, 6.51, 28.85], [0.8, 9.93, 28.78], [1.58, 2.03, 28.09], [-2.02, 5.05, 28.79], [-5.51, 6.56, 28.15], [-3.34, 3.31, 28.26], [6.78, 6.53, 28.11], [0.37, 9.96, 27.17]], "largest_force_eV_per_A": 0.201}, "notes_on_the_results": {"warnings": ["Alone, the slab of SiO₂ has states deep in its gap, as a face that isn't fully reconstructed does. Its bare levels, the dipole and the work may therefore be far from a real surface's, and so may the line-up where the crystals hardly bond.", "The joined cell has rearranged, moving an atom of O in SiO₂ by 2.0 Å and an atom of O in La₂SiO₅ by 1.4 Å, and another search could end elsewhere.", "Alone, the slab of SiO₂ has rearranged, moving an atom of O by 1.9 Å. Its bare levels are that slab's, and the work is measured against it.", "The method joins the film to the table's slab again only where under 0.5 J/m² of work is left, so this joined cell is the search's own, and may not be the lowest. A lower one would have a higher work, and could have another line-up and dipole.", "The comparison with measurements had each search's own bare slabs and joined cell, so it doesn't test a work that is found this way."]}, "run_times": ["structure search with the learned potential PET-MAD and D3 (354 atoms): 1,848 s on 16 vCPUs (AMD EPYC).", "r²SCAN+rVV10 potentials and edges of a bulk crystal in our DFT code, 2 runs (9 to 32 atoms): 8 to 19 s each on 16 vCPUs (AMD EPYC, Intel Xeon).", "HSE06 band edges of a bulk crystal in our DFT code (9 atoms): 16 s on 16 vCPUs (AMD EPYC).", "HSE06 band edges of a bulk crystal in our DFT code (32 atoms): 12 s on 60 vCPUs (AMD EPYC).", "r²SCAN+rVV10 relaxation of a slab in our DFT code, 3 runs (162 to 354 atoms): 318 to 2,028 s each on 16 vCPUs (AMD EPYC).", "r²SCAN+rVV10 single point of a slab in our DFT code, 3 runs (162 to 354 atoms): 61 to 425 s each on 16 vCPUs (AMD EPYC).", "r²SCAN+rVV10 single point of the table's slab in our DFT code (162 atoms): 33 s on 16 vCPUs (Intel Xeon).", "HSE06 band edges of SiO₂, at listed points and over the zone, in our DFT code (9 atoms): 8 s on 16 vCPUs (AMD EPYC).", "HSE06 band edges of La₂SiO₅, at listed points and over the zone, in our DFT code (32 atoms): 32 s on 16 vCPUs (AMD EPYC)."]}